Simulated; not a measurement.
{"property": "local vibrational modes of a defect", "host": "wurtzite AlN", "formula": "AlN", "defect": "Zr on a site of Al paired with an interstitial N", "symbol": "Zr_Al–N_i", "charge": "-2", "space_group_of_the_host": "P6_3mc", "series": ["Local modes of an interstitial N paired with another defect, in wurtzite AlN", "Local modes of Zr_Al–N_i in wurtzite AlN, by charge", "Local modes of Zr_Al–N_i(-2) across hosts"], "method": "Every value is calculated by DFT, and not measured, in the plane-wave PAW program VASP 6.6.1, and is in the meta-GGA r²SCAN unless it's under another method's name. The cell has 160 sites, on the lattice of r²SCAN in our DFT code, with one mean-value k-point, a cutoff of 500 eV and the PAW files Al, N_GW_new and Zr_sv_GW. Its charge has a uniform background, and its forces no correction for that. Each run began with a rough one in PBEsol, from neutral atoms, whose mismatch in charge can set off a BRMIX warning there. The form and spin that it starts from were the lowest at this charge in HSE06, in a search of many sites, shapes and spins in our DFT code, on an earlier build, in which this charge is stable for some Fermi levels. That leaves out states whose carrier spreads into the host's bands. Such a search misses a lower form in about 4% of cases. r²SCAN relaxed that start, and moved the light atom (N#1) by ±0.02 Å along three axes. The other force constants began as the perfect supercell's in r²SCAN, with guessed springs for new bonds. Those that a local mode needs were then calculated, by further moves along it, until at least 95% of it lay along calculated moves. That analysis is by our own code. To compare methods, r²SCAN, the screened hybrid HSE06 and the GGAs PBEsol and RPBE were each set to relax the defect in a cell of 72 sites with one k-point, and to move it there along the highest of those modes, up to three (only the highest of a degenerate set), allowing for a small change in their shape. All keep that one lattice. Each method's own would change its values. There is no dispersion term, spin–orbit coupling, temperature or zero-point expansion of the lattice.", "lab_check": "For modes of heavier atoms, r²SCAN passed a check against 45 measured lines in semiconductors, with none in an oxide. It found no mode for one. Its harmonic values of the rest were 2.0% off on average and 9% at worst, and its changes between defects in one host were 8% off, with the right sign in 269 of the 270 that were over 3%. HSE06 was about 2% off, and PBEsol and RPBE 3 to 4% too low. Over both H and heavier atoms, 45 isotope shifts were 4.6% off. Most of the measured lines were read in abstracts, reviews and tables, and no mode in a gap of the host's bands was among them.", "known_error": "Most defects' modes in such crystals differ by under 3% between this cell and a smaller one. But among those for which the smaller was given up, as here, they differed by up to 15%, and no cell larger than this one was tried. Harder PAW files at 950 eV changed 115 defects' modes by 0.5% on average and 7% at most. Moving every atom changed three defects' by at most 0.2%. A mode near a band's edge can count as local in one cell and not in another, and one can be missed if it's weakly localised, above all in a gap, or if it lies mostly on a displaced neighbour. Under 1,000 cm⁻¹ HSE06's values, which come from its forces, are now and then rough. ", "definitions": "A local mode here lies outside the perfect crystal's phonon bands (over 1% above their top, or in a gap and 2.5% clear of them), and has at least 30% of its kinetic energy on the light atoms and their neighbours. The defect's other atoms may have modes of their own, which are given apart, and only where they were calculated and lie over 2% above the bands. The point group is that of the atoms within about 3 Å of the defect, to 0.05 Å. Modes that it makes degenerate are given as one, at their mean, since the cell's shape and its k-points can split them, and can lower the point group too. Wavenumbers are harmonic unless they're called anharmonic, and are for each element's commonest isotope. Whether a mode shows in infrared absorption or Raman scattering isn't calculated. A light atom's force constants and own wavenumbers are with every other atom held, along its three principal axes, and aren't lines of a spectrum. Its quartiles are those of the wavenumbers among which its kinetic energy along that axis is shared once all atoms move. Inside the host's bands these are rough, since they rest mostly on the perfect crystal's force constants, and are no sharp lines. A small v is a vacancy.", "notes": ["A smaller cell, of 72 sites, was tried first and given up. A light atom's bond came out 1.2% off the search's."], "structure_in_r²SCAN": {"shape": "One Zr lies on a 4-fold site of Al, with 6 N at 2.08 to 2.95 Å. One N lies between the sites, with 5 Al at 1.94 to 2.05 Å, 1 Zr at 2.12 Å and 3 N at 2.28 to 2.31 Å. Those two atoms are 2.12 Å apart.", "point_group": "Cs", "atoms_Å": {"N#1": "0.000 0.000 0.000", "Al#2": "-1.425 0.833 -1.026", "Al#3": "-0.026 -1.674 -1.063", "Al#4": "1.442 0.879 -1.068", "Al#5": "-1.432 -0.808 1.191", "Al#6": "-0.015 1.668 1.193", "Zr#7": "1.533 -0.872 1.180", "N#8": "-1.812 1.065 0.880", "N#9": "1.818 1.167 0.810", "N#10": "-0.066 -2.158 0.818", "Al#11": "3.302 1.902 1.391", "Al#12": "0.030 -3.816 1.393", "Al#13": "-3.250 1.896 1.397"}, "largest_force_left_eV/Å": 0.006}, "electrons_in_r²SCAN": {"net_spin_μB": 0, "least_gap_within_one_spin_at_the_k_point_eV": 3.33, "energies_of_other_net_spins_above_it_unrelaxed_with_72_sites_and_one_k_point_eV": {"2 μB": 3.31}}, "top_of_the_host's_phonon_bands_in_r²SCAN": "898 cm⁻¹, from the force constants of a perfect cell of 160 sites. Those lack the long-range field of the longest longitudinal optical waves, which may lie higher, or in a gap. Without that field a gap among the optical bands can also close, and a mode in it then isn't listed.", "local_modes": [{"r²SCAN_wavenumber_cm⁻¹": 1084, "degeneracy": 1, "lies": "21% above the host's phonon bands", "shares_of_its_kinetic_energy": {"N#8": 0.75, "Al#13": 0.12, "N#1": 0.1}, "moves_for_a_longest_of_1": {"N#1": "0.31 -0.19 -0.05", "N#8": "-0.83 0.47 0.31", "Al#13": "0.24 -0.14 -0.08"}, "changes_of_bonds_with_those_moves": {"N#1–Al#2": 0.28, "N#1–Al#3": -0.21, "N#1–Al#4": -0.19, "N#1–Al#5": 0.17, "N#1–Al#6": 0.18, "N#1–Zr#7": -0.29, "N#1–N#8": 1.35, "N#1–N#9": -0.14, "N#1–N#10": -0.18}, "isotopes_in_r²SCAN": [{"change": "¹⁵N in place of ¹⁴N at N#1", "wavenumber_cm⁻¹": 1080, "shift_cm⁻¹": -3.5}, {"change": "¹⁵N in place of ¹⁴N at N#8", "wavenumber_cm⁻¹": 1057, "shift_cm⁻¹": -27.1}], "by_method_with_72_sites_and_one_k_point_cm⁻¹": {"r²SCAN": 1074, "HSE06": 1073, "PBEsol": 1043, "RPBE": 1050}, "methods'_range_as_%_of_their_mean": 3.0}, {"r²SCAN_wavenumber_cm⁻¹": 1032, "degeneracy": 1, "lies": "15% above the host's phonon bands", "motion": "It's mostly a motion of other atoms, with under a tenth of its kinetic energy on N#1.", "shares_of_its_kinetic_energy": {"N#9": 0.7, "Al#11": 0.11, "N#1": 0.09, "N#10": 0.05}, "moves_for_a_longest_of_1": {"N#1": "-0.25 -0.24 -0.06", "N#9": "0.83 0.46 0.32", "N#10": "-0.02 0.26 -0.10", "Al#11": "-0.24 -0.12 -0.09", "Al#12": "0.00 -0.06 0.02"}, "changes_of_bonds_with_those_moves": {"N#1–Al#2": -0.14, "N#1–Al#3": -0.26, "N#1–Al#4": 0.26, "N#1–Al#5": -0.26, "N#1–Al#6": 0.23, "N#1–Zr#7": 0.12, "N#1–N#9": 1.34, "N#1–N#10": -0.49}, "isotopes_in_r²SCAN": [{"change": "¹⁵N in place of ¹⁴N at N#1", "wavenumber_cm⁻¹": 1029, "shift_cm⁻¹": -2.8}, {"change": "¹⁵N in place of ¹⁴N at N#9", "wavenumber_cm⁻¹": 1005, "shift_cm⁻¹": -26.8}], "by_method_with_72_sites_and_one_k_point_cm⁻¹": {"r²SCAN": 1023, "HSE06": 1022, "PBEsol": 992, "RPBE": 999}, "methods'_range_as_%_of_their_mean": 3.1}, {"r²SCAN_wavenumber_cm⁻¹": 1025, "degeneracy": 1, "lies": "14% above the host's phonon bands", "motion": "It's mostly a motion of other atoms, with under a tenth of its kinetic energy on N#1.", "shares_of_its_kinetic_energy": {"N#10": 0.7, "Al#12": 0.12, "N#1": 0.06, "N#9": 0.06}, "moves_for_a_longest_of_1": {"N#1": "-0.07 0.25 -0.12", "N#8": "-0.05 0.04 0.01", "N#9": "0.23 0.17 0.08", "N#10": "-0.02 -0.95 0.31", "Al#11": "-0.08 -0.05 -0.03", "Al#12": "-0.01 0.28 -0.09"}, "changes_of_bonds_with_those_moves": {"N#1–Al#2": -0.26, "N#1–Al#3": 0.14, "N#1–Al#4": -0.15, "N#1–Al#5": 0.11, "N#1–Al#6": -0.16, "N#1–Zr#7": 0.23, "N#1–N#9": 0.26, "N#1–N#10": 1.28}, "isotopes_in_r²SCAN": [{"change": "¹⁵N in place of ¹⁴N at N#1", "wavenumber_cm⁻¹": 1023, "shift_cm⁻¹": -2.1}, {"change": "¹⁵N in place of ¹⁴N at N#10", "wavenumber_cm⁻¹": 1000, "shift_cm⁻¹": -25.6}], "by_method_with_72_sites_and_one_k_point_cm⁻¹": {"r²SCAN": 1019, "HSE06": 1017, "PBEsol": 989, "RPBE": 996}, "methods'_range_as_%_of_their_mean": 3.0}], "light_atoms_in_r²SCAN": [{"atom": "N#1", "neighbours_Å": {"Al#2": 1.943, "Al#3": 1.983, "Al#4": 1.998, "Al#5": 2.03, "Al#6": 2.05, "Zr#7": 2.122, "N#8": 2.278, "N#9": 2.308, "N#10": 2.309}, "principal_axes": [{"axis": "-0.82 0.49 -0.31", "force_constant_eV/Å²": 31.7, "own_wavenumber_cm⁻¹": 785, "quartiles_cm⁻¹": [700, 780, 870]}, {"axis": "0.51 0.86 0.00", "force_constant_eV/Å²": 22.8, "own_wavenumber_cm⁻¹": 666, "quartiles_cm⁻¹": [540, 640, 680]}, {"axis": "-0.27 0.16 0.95", "force_constant_eV/Å²": 17.3, "own_wavenumber_cm⁻¹": 580, "quartiles_cm⁻¹": [470, 520, 620]}]}], "bonds_by_method_with_72_sites_and_one_k_point_Å": {"mean from N#1 to Al#2, Al#3 and Al#4": {"r²SCAN": 1.976, "HSE06": 1.979, "PBEsol": 1.985, "RPBE": 1.985}}, "host_crystal": {"primitive_cell_Å": ["3.1071 0.0000 0.0000", "-1.5536 2.6908 0.0000", "0.0000 0.0000 4.9789"], "supercell_matrices": {"160 sites": [[-4, 0, 0], [1, -2, 2], [2, 5, 0]], "72 sites": [[-3, -1, -1], [3, 1, -1], [0, -3, 1]]}}, "run_times": ["r²SCAN relaxation, force constants and local modes, in VASP, in the small cell (73 atoms): 7,364 s on 16 vCPUs (AMD EPYC).", "r²SCAN relaxation, force constants and local modes, in VASP, in the main cell (161 atoms): 7,781 s on 16 vCPUs (Intel Xeon).", "r²SCAN relaxation and displacements, in VASP, in the small cell (73 atoms): 529 s on 16 vCPUs (AMD EPYC).", "HSE06 relaxation and displacements, in VASP, in the small cell (73 atoms): 1,389 s on 16 vCPUs (AMD EPYC).", "PBEsol relaxation and displacements, in VASP, in the small cell (73 atoms): 308 s on 16 vCPUs (AMD EPYC).", "RPBE relaxation and displacements, in VASP, in the small cell (73 atoms): 249 s on 16 vCPUs (AMD EPYC).", "r²SCAN single point at another spin, in VASP, in the small cell (73 atoms): 158 s on 16 vCPUs (AMD EPYC)."]}